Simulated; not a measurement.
{"material": "Fm-3m TiN(100) on F-43m CdSe(100)", "family": "metals on semiconductors and insulators", "design": {"substrate": "CdSe F-43m", "film": "TiN", "fit": 1}, "method": "One abrupt interface between two stoichiometric slabs in vacuum, at 0 K, with the film strained to the substrate. Each crystal was relaxed beforehand in r²SCAN+rVV10 in VASP. The learned potential PET-MAD ranked its faces and endings, and with D3 chose the arrangement, and but for a ferromagnet set the film's thinning and inner displacements and each slab's far face, which DFT holds as they are. r²SCAN+rVV10 in our DFT code (PAW, 480 eV, dipole correction) relaxed up to 6 Å on each side of the interface, and the same atoms of each slab alone, for up to three pairs of endings. The values are those of the pair with the highest work of separation less what its two cuts cost in the potential. Band edges are those of the unstrained bulk crystals in HSE06, plus any spin–orbit shift from r²SCAN in VASP, lined up by the atoms' potentials in each slab's middle, and followed to the interface along any field there.", "check_against_measurements": {"summary": "The barriers were compared with published measurements on 249 pairs, whatever face was measured and with a pair's two barriers related by its measured gap, and were 0.45 eV off for electrons and 0.53 for holes (root mean square), with the largest misses on wide gaps. Their differences between two substrates under one metal beat predicting none, though for electrons only narrowly without the gaps of over 5 eV, but those between two metals on one substrate didn't: they were 0.44 eV off against 0.38, though 70% of those measured at 0.2 eV or more had the right sign. The works were compared with those of 62 pairs, mostly from liquid drops on ceramics or glass and then raised by 28% (the median by which the solid metals' calculated surface energies exceed their liquids' measured surface tensions), and were 0.76 J/m² too high on average, most of all on nitrides, SiC and diamond, and their differences were worse than predicting none (1.04 against 0.54 J/m²). The dipole is unchecked. Where two metals' barriers were calculated to differ by 0.65 eV or more, the measured difference was typically a third of that, so a ranking of metals is the calculation's, and may not hold in real contacts. The 25 electron barriers that were calculated at 0.6 eV or less, with 1.5 eV or more for holes, were 0.5 eV too low on average. About a fifth of the library was added after this comparison: most of its magnets, ordered alloys and semimetals, every crystal of over 24 atoms, and those with Pr, Nd or a noble gas. Eleven electron barriers with those metals, seven of them Cr's, were then 0.77 eV off, or 0.43 without Cr on BN, which was 2.2 eV too low. Three more were stopped unfinished.", "properties": {"electron barrier": {"bar": "missed, with an error in a change of substrate of 0.63 eV, against a bar of 0.40 and 1.31 for predicting no change", "least_change_taken_as_resolved": "0.65 eV"}, "hole barrier": {"bar": "missed, with an error in a change of substrate of 0.80 eV, against a bar of 0.40 and 1.71 for predicting no change", "least_change_taken_as_resolved": "0.8 eV"}}, "failed": {"a barrier's change between two metals on one substrate": "an error of 0.44 eV, against a bar of 0.40 and 0.38 for predicting no change", "work of separation": "an error in a change of 1.04 J/m², against a bar of 0.45 and 0.54 for predicting no change"}}, "known_limit": "Against measurements of liquid metals on crystals with a gap, this method's works of separation did worse than predicting no change. They are those of ideal, clean faces, and can be many times the measured ones, above all on diamond, SiC and nitrides. Where a line on other endings gives only their values, their warnings weren't printed. Such an ending may have a field, charge in its bands, next to no gap or rearranged atoms, as about half of those in a test of junctions did. Our DFT code often warns that a k-mesh, which is shifted off Γ, lacks the crystal's symmetry. For 107 bulk crystals with that warning, the HSE06 gaps were within 0.1 eV of VASP's. Its effect on the slabs is untested.", "warnings": ["CdSe's bare levels, and so the dipole, are those of its partly filled plane, and may be far from a real surface's.", "Nothing tests whether the two crystals would react, or whether this interface could be grown. Other faces, endings or oxygen contents can give very different values."], "caution": "Some of these results are doubtful; see the notes after them.", "substrate": {"formula": "CdSe", "space_group": "F-43m", "lattice_lengths_A": [6.111, 6.111, 6.111], "face": "(100)", "cells_in_the_ending": 2, "outer_planes_before_relaxing": "Cd, Se₂ at 1.5 Å", "hse06_gap_eV": 1.39, "spin_orbit_coupling_included": true, "bare_ionisation_energy_eV": 5.83, "bare_electron_affinity_eV": 4.44}, "film": {"formula": "TiN", "space_group": "Fm-3m", "lattice_lengths_A": [4.233, 4.233, 4.233], "face": "(100)", "cells_in_the_ending": 1, "outer_planes_before_relaxing": "TiN, TiN at 2.1 Å", "bare_work_function_eV": 2.85}, "fit": "4 cells of TiN(100) on 2 of CdSe(100), with [01-1] along [001], in 37.3 Å² and 80 atoms; the film is strained by +2.1% and +2.1% in the plane and −0.6% along its normal", "values": {"electron_barrier_eV": -0.36, "hole_barrier_eV": 1.75, "work_of_separation_J_per_m2": 0.84, "shortest_distance_across_A": 2.36, "interface_dipole_eV": -1.22}, "standard_errors": {"electron_barrier_eV": 0.36, "hole_barrier_eV": 0.36}, "definitions": {"electron_barrier_eV": "The substrate's conduction edge less the Fermi level.", "hole_barrier_eV": "The Fermi level less the substrate's valence edge.", "work_of_separation_J_per_m2": "The energy to part the interface into two relaxed slabs, with the film still strained.", "shortest_distance_across_A": "The shortest distance between an atom of the substrate and one of the film.", "interface_dipole_eV": "How far joining raises the film's levels against the substrate's, from where a common vacuum level puts them.", "standard_errors": "Rough allowances for tied endings, a field in a slab or charge in r²SCAN's bands. They aren't statistical, and leave out the method's own error."}, "search": ["the learned potential PET-MAD, with D3's dispersion, relaxed 32 placings of 2 pairs of endings, and has a work of separation of 0.95 J/m² for this one", "CdSe(100) is made neutral by a partly filled outer plane, and ends, before relaxing and in 2 cells of its face, in Cd, Se₂ at 1.5 Å", "TiN ends, before relaxing and in one cell of its face, in TiN, TiN at 2.1 Å"], "other_endings": ["in the same DFT with CdSe ending in Se, Cd₂ at 1.5 Å, which ranks 0.58 J/m² behind: electron barrier −0.55 eV, hole barrier 1.94 eV, dipole −2.34 eV and work of separation 0.55 J/m²"], "bonding": "shortest distance across 2.36 Å (N–Cd, the film's atom first); contacts within 1.17 times their covalent radii and 0.7 Å of both atoms' shortest: N–Cd 2.7 per nm² at 2.36 Å, Ti–Se 5.4 per nm² at 2.88 Å", "structure": {"cell_A": [[4.321, 4.321, 0.0], [-4.321, 4.321, 0.0], [0.0, 0.0, 48.0]], "symbols": "Cd Se Se Cd Cd Se Se Cd Cd Se Se Cd Cd Se Se Cd Cd Se Se Cd Cd Se Se Cd Cd Se Se Cd Cd Se Se Cd Ti N Ti N Ti N Ti N Ti N Ti N Ti N Ti N Ti N Ti N Ti N Ti N Ti N Ti N Ti N Ti N Ti N Ti N Ti N Ti N Ti N Ti N Ti N Ti N", "substrate_atoms": 32, "positions_from_the_learned_potential_A": [[4.31, 4.31, 6.55], [1.87, 4.32, 6.67], [-1.88, 4.32, 6.67], [2.16, 2.16, 8.23], [2.16, 6.48, 8.23], [-0.0, 2.15, 9.78], [-0.01, 6.5, 9.78], [-4.32, 4.32, 11.3], [0.0, 4.32, 11.3], [2.16, 4.32, 12.82], [-2.16, 4.32, 12.82], [2.16, 2.16, 14.35], [-2.16, 2.16, 14.35], [-0.0, 2.16, 15.88], [0.0, 6.48, 15.88], [-4.32, 4.32, 17.41], [0.0, 4.32, 17.41], [2.16, 4.32, 18.93], [-2.16, 4.32, 18.93], [-2.16, 6.48, 20.46], [-2.16, 2.16, 20.46], [0.0, 2.16, 21.99], [0.0, 6.48, 21.99], [-4.32, 4.32, 23.52], [0.0, 4.32, 23.52], [2.14, 4.32, 25.07], [-2.14, 4.32, 25.07], [-2.16, 6.48, 26.55], [2.16, 6.48, 26.56], [0.0, 1.86, 28.11], [0.0, 6.78, 28.11], [-0.01, 4.32, 28.49], [-2.16, 2.16, 41.29], [0.0, 6.49, 41.45], [0.0, 6.49, 39.31], [-2.16, 2.16, 39.33], [-2.16, 2.17, 37.24], [0.0, 6.49, 37.21], [-0.0, 6.49, 35.11], [-2.16, 2.17, 35.15], [2.16, 6.49, 33.03], [-0.0, 6.48, 33.01], [0.0, 6.53, 30.99], [-2.16, 2.16, 30.94], [0.0, 4.32, 41.29], [-2.16, 4.33, 41.45], [-2.16, 4.33, 39.31], [0.0, 4.33, 39.33], [-0.0, 4.33, 37.24], [-2.16, 4.33, 37.21], [-2.16, 4.33, 35.11], [-0.0, 4.33, 35.14], [-0.0, 4.33, 33.02], [-2.16, 4.32, 33.03], [-2.19, 4.32, 31.08], [-0.0, 4.32, 30.88], [0.0, 0.0, 41.29], [2.16, 4.33, 41.45], [2.16, 4.33, 39.31], [0.0, 0.0, 39.33], [-0.0, 0.01, 37.24], [2.16, 4.33, 37.21], [2.16, 4.33, 35.11], [0.0, 0.0, 35.15], [4.32, 4.32, 33.06], [2.16, 4.32, 33.03], [2.19, 4.32, 31.08], [-0.0, 0.0, 30.95], [2.16, 2.16, 41.29], [0.0, 2.17, 41.45], [0.0, 2.16, 39.31], [2.16, 2.16, 39.33], [2.16, 2.17, 37.24], [0.0, 2.17, 37.21], [-0.0, 2.16, 35.11], [2.16, 2.17, 35.15], [2.16, 2.16, 33.03], [-0.0, 2.16, 33.01], [-0.0, 2.12, 30.99], [2.16, 2.17, 30.94]], "relaxed_positions_A": [[4.31, 4.31, 6.55], [1.87, 4.32, 6.67], [-1.88, 4.32, 6.67], [2.16, 2.16, 8.23], [2.16, 6.48, 8.23], [-0.0, 2.15, 9.78], [-0.01, 6.5, 9.78], [-4.32, 4.32, 11.3], [0.0, 4.32, 11.3], [2.16, 4.32, 12.82], [-2.16, 4.32, 12.82], [2.16, 2.16, 14.35], [-2.16, 2.16, 14.35], [0.0, 2.16, 15.88], [0.0, 6.48, 15.88], [-4.32, 4.32, 17.41], [0.0, 4.32, 17.41], [2.16, 4.32, 18.93], [-2.16, 4.32, 18.93], [-2.16, 6.48, 20.46], [-2.16, 2.16, 20.46], [0.0, 2.16, 21.99], [0.0, 6.48, 21.99], [-4.32, 4.32, 23.52], [0.0, 4.32, 23.52], [2.15, 4.32, 25.05], [-2.15, 4.32, 25.05], [-2.16, 6.48, 26.58], [2.16, 6.48, 26.58], [0.0, 1.83, 28.12], [0.0, 6.81, 28.12], [-0.01, 4.32, 28.53], [-2.16, 2.16, 41.27], [0.0, 6.48, 41.43], [-0.0, 6.48, 39.29], [-2.16, 2.16, 39.31], [-2.16, 2.16, 37.22], [0.0, 6.48, 37.2], [-0.0, 6.48, 35.1], [-2.16, 2.16, 35.14], [2.16, 6.48, 33.04], [-0.0, 6.48, 33.01], [-0.0, 6.54, 30.98], [-2.16, 2.16, 30.93], [0.0, 4.32, 41.27], [-2.16, 4.32, 41.43], [-2.16, 4.32, 39.29], [0.0, 4.32, 39.31], [-0.0, 4.32, 37.22], [-2.16, 4.32, 37.2], [-2.16, 4.32, 35.1], [-0.0, 4.32, 35.13], [-0.0, 4.32, 33.02], [-2.16, 4.32, 33.01], [-2.19, 4.32, 31.06], [-0.0, 4.32, 30.89], [0.0, -0.0, 41.27], [2.16, 4.32, 41.43], [2.16, 4.32, 39.29], [0.0, 0.0, 39.31], [-0.0, 0.0, 37.22], [2.16, 4.32, 37.2], [2.16, 4.32, 35.1], [-0.0, 0.0, 35.14], [4.32, 4.32, 33.06], [2.15, 4.32, 33.01], [2.19, 4.32, 31.06], [-0.0, 0.0, 30.95], [2.16, 2.16, 41.27], [0.0, 2.16, 41.43], [-0.0, 2.16, 39.29], [2.16, 2.16, 39.31], [2.16, 2.16, 37.22], [0.0, 2.16, 37.2], [-0.0, 2.17, 35.1], [2.16, 2.16, 35.14], [2.16, 2.16, 33.04], [-0.0, 2.16, 33.01], [-0.0, 2.11, 30.98], [2.16, 2.16, 30.93]], "largest_force_eV_per_A": 0.017}, "notes_on_the_results": {"warnings": ["The Fermi level has reached r²SCAN's own conduction band, whose carriers hold it back, so the barriers are less sure. The edges are read just behind the relaxed atoms.", "A negative barrier's size isn't reliable, since the edges were corrected after the charge had settled, and the k-mesh misses the band's extremum. It means that there is little or no barrier, and that the other is about the gap."]}, "run_times": ["structure search with the learned potential PET-MAD and D3 (80 atoms): 114 s on 16 vCPUs (AMD EPYC).", "r²SCAN+rVV10 potentials and edges of a bulk crystal in our DFT code (2 atoms): 6 s on 16 vCPUs (Intel Xeon).", "HSE06 band edges of a bulk crystal in our DFT code (2 atoms): 11 s on 16 vCPUs (Intel Xeon).", "r²SCAN+rVV10 relaxation of a slab in our DFT code, 5 runs (32 to 80 atoms): 41 to 509 s each on 16 vCPUs (Intel Xeon).", "r²SCAN+rVV10 single point of a slab in our DFT code, 5 runs (32 to 80 atoms): 16 to 215 s each on 16 vCPUs (AMD EPYC)."]}